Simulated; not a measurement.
{"solid": "Ta2C", "about": "A crystal that was tested as a rival to conductors in their atomic layer deposition. It may be unstable, or no solid at these temperatures. It was relaxed from a database's structure, with no shaking. No other forms were searched, so this needn't be the lowest or the usual one.", "method": "Plane-wave PAW DFT, with no Hubbard U or spin–orbit coupling. rev-vdW-DF2 made the structures, and the other functionals are single points on those. Each energy had a search for lower electronic states, and is extrapolated to no smearing. optB88-vdW is close kin to rev-vdW-DF2, so their agreement shows little, and RPBE has no dispersion, which leaves layered and molecular crystals strained or unbound. Every functional's thermal terms come from rev-vdW-DF2's harmonic phonons (by phonopy), at a fixed volume, with no electronic, magnetic or configurational entropy. Melting, sublimation and other changes of phase are ignored.", "lab_check": "This sort of solid hasn't been checked against measurements here.", "formation_in_eV_an_atom": {"from": "solid Ta and graphite", "static_energy": {"rev-vdW-DF2": -0.641, "r²SCAN+rVV10": -0.71, "optB88-vdW": -0.622, "RPBE": -0.609}, "agreement_on_that": "The methods agree on the sign, and range over 0.10 eV an atom, or 16% of their mean.", "enthalpy_at_298_K": {"rev-vdW-DF2": -0.657, "r²SCAN+rVV10": -0.726, "optB88-vdW": -0.638, "RPBE": -0.625}, "free_energy_at_200_°C": {"rev-vdW-DF2": -0.63, "r²SCAN+rVV10": -0.699, "optB88-vdW": -0.611, "RPBE": -0.598}, "free_energy_at_300_°C": {"rev-vdW-DF2": -0.625, "r²SCAN+rVV10": -0.694, "optB88-vdW": -0.606, "RPBE": -0.593}, "free_energy_at_400_°C": {"rev-vdW-DF2": -0.62, "r²SCAN+rVV10": -0.689, "optB88-vdW": -0.601, "RPBE": -0.588}}, "in_rev-vdW-DF2": {"space_group": "P-3m1 (164)", "volume_in_Å³_an_atom": 13.81, "shortest_distances_in_Å": {"C–C": 3.111, "C–Ta": 2.191, "Ta–Ta": 3.026}, "structure": {"cell": {"a_Å": 3.111, "b_Å": 3.111, "c_Å": 4.943, "alpha": 90.0, "beta": 90.0, "gamma": 120.0}, "fractional_positions": "Ta 0.3333 0.6667 0.2537; Ta 0.6667 0.3333 0.7463; C 0.0000 0.0000 0.0000"}, "phonons": {"atoms_in_the_supercell": 42, "highest_in_cm⁻¹_with_no_LO–TO_splitting": 676, "zero_point_energy_in_eV_an_atom": 0.059, "entropy_at_298_K_in_J/K_a_mole_of_formula_units": 72.4}}, "run_times": ["rev-vdW-DF2 relaxation of a crystal (3 atoms): 7 s on 16 vCPUs (AMD EPYC).", "rev-vdW-DF2 single point, with a search for lower electronic states (3 atoms): 10 s on 16 vCPUs (AMD EPYC).", "r²SCAN+rVV10 single point, with a search for lower electronic states (3 atoms): 18 s on 16 vCPUs (AMD EPYC).", "optB88-vdW single point, with a search for lower electronic states (3 atoms): 10 s on 16 vCPUs (AMD EPYC).", "RPBE single point, with a search for lower electronic states (3 atoms): 8 s on 16 vCPUs (AMD EPYC).", "rev-vdW-DF2 forces for phonopy's finite displacements, in the DFT code (42 atoms): 65 s on 16 vCPUs (AMD EPYC)."]}